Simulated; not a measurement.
{"formula": "FrNaHgF6", "space_group": "P312", "property": "magnetic ground state among collinear orders", "method": {"name": "r²SCAN", "program": "dft", "known_error": "On insulators without a U in our tests, it told rightly whether a magnet has a net moment or is an antiferromagnet in 124 of 135, missed measured ordered moments by 0.4 μB on average, and gave an order to 9 of 22 that really have none."}, "notes": ["The moments are spins alone, and a site's is that within a sphere whose radius is about 0.4 of its atom's shortest bond.", "The values with spin–orbit coupling rest on a further run, with no atom moved and the spins started along c. All the others leave it out.", "Nearly all the compounds of Fr from which the hull is built are copies of like elements' compounds, so a missing competing phase is likelier than usual.", "The gap of a halide in r²SCAN is typically 25 to 35% too narrow, by our tests.", "With spin–orbit coupling a gap in r²SCAN is usually too narrow, so it needn't be nearer the real one than the gap without."], "caution": "Some of these results are doubtful; see the notes after them.", "values": {"magnetic_order": "antiferromagnetic", "kind_of_order_is_decided_in_this_method": true, "net_moment_μB_per_formula_unit": 0.0, "site_moments_μB": {"Hg": [0.58, -0.58], "F": [0.23, -0.23]}, "with_spin_orbit": {"sizes_of_spin_moments_μB": {"Hg": 0.57, "F": 0.23}}, "without_it_on_the_same_k_points": {"sizes_of_spin_moments_μB": {"Hg": 0.58, "F": 0.23}}, "list_of_orders": [{"order": "the ground state's order (spins opposed in none of the Hg–Hg pairs at 5.87 Å and all at 6.55 Å)", "energy_meV_per_magnetic_atom": -0.8}, {"order": "spins opposed in 2/3 of the Hg–Hg pairs at 5.87 Å and none at 6.55 Å", "energy_meV_per_magnetic_atom": -0.4}, {"order": "spins opposed in 2/3 of the Hg–Hg pairs at 5.87 Å and all at 6.55 Å", "energy_meV_per_magnetic_atom": -0.2}, {"order": "parallel spins", "energy_meV_per_magnetic_atom": 0}]}, "structure": {"cell": {"a": 5.871, "c": 6.554}, "sites": [["Fr", "1a", 0, 0, 0], ["Na", "1d", "1/3", "2/3", 0.5], ["Hg", "1f", "2/3", "1/3", 0.5], ["F", "6l", 0.3879, 0.0288, 0.6792]], "relaxed_in": "r²SCAN", "starting_structure": "a guess, made by putting other elements into another crystal's structure, with its cell estimated from like compounds, by learned potentials and a fit to DFT's volumes"}, "ground_state": {"method": "r²SCAN", "program": "dft", "energy_above_hull_meV_per_atom": 22}, "notes_on_the_results": {"notes": ["By their coarse meshes of k-points, the list's energies can be several meV off.", "The lowest orders that were compared lie within 1 meV per magnetic atom of each other, so in this method the crystal would order only below about 10 K, if at all, unless other pairs of spins couple more strongly.", "Spins are parallel out to 5.87 Å, and opposed in all of the Hg–Hg pairs at 6.55 Å and in all at 8.80 Å. The spins form alternating (001) layers, 6.6 Å apart.", "This is the lowest state found from five collinear starts. The list's distances and energies, per Hg, are from rougher runs with fewer k-points, on the structure relaxed from parallel spins. With the full k-points, and relaxed only where that promised a gain, this state lies 0.8 meV per Hg below parallel spins. Relaxing this order promised next to no gain, so its structure is the one to which the parallel start relaxed. The list leaves out the state without moments, which lies at +605."]}}